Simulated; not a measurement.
{"series": "Ag clusters on bare GaN(10-10)", "what_changes": "the number of atoms", "about": "These values are gathered from the members' own records, and the series may have further members that aren't given here. A pair of members is compared in the methods that have both. The methods disagree on it if two put it in opposite orders, each by more than any stated margin, and it's otherwise too close to tell if one is within that margin. Signs are counted likewise. A percentage is null where the mean size is within the margin. Agreement between methods doesn't show that they're right.", "quantities": [{"quantity": "binding of the last atom, against a lone adatom, in eV", "methods_and_checks": ["Slab DFT in our DFT code, on the lowest flat and heaped clusters that a search with learned potentials and DFT found. Each semilocal method relaxed those, and any hybrid's or VASP's values are single points. A positive binding is a gain. One that breaks or much stretches a bond of the slab counts as reacted, and is used only where no other was found, or where most clusters react. A cluster is heaped if an atom sits on top of others, or stands over 1.2 Å above one and clearly further from the slab, so an upright one counts. Any other is called flat, and can be tilted, puckered or even three-dimensional. Either may be a saddle. This method missed our own marks against measurements. In r²SCAN+rVV10, dimers' binding on metals had a median error of 47% (0.09 eV; always guessing the measured median gives 34%), too strong in 6 of 14, with the right sign in 10 of 11 changes over 0.1 eV. Lone atoms' binding, nearly all on metals, had a median error of 26% (0.53 eV; always guessing the measured median gives 15%), too strong in 21 of 26, with the right sign in 48 of 62 changes over 0.1 eV. Whether the flat cluster of six is the lower gave the observed wetting in 50 of 59 pairs, and wrongly said 'wets' in 9 and 'does not wet' in 0, while guessing that metals alone are wetted gets 50. No nitride, silica or passivated face was among these. The search can miss a form's lowest cluster, and the slab, its mesh or a sheet's cell can be too small. A search of twice the effort from another seed, on 25 random pairs whose surface mostly stays intact, ended over 0.1 eV lower for 8 of 129 structures and as much higher for 1 (by at most 1.2 eV, or 11% of that one's binding against free atoms). It found 6 forms that the first hadn't, and missed 3. With a denser mesh (and a metal one layer thicker) or a wider sheet, the binding per atom of 12 clusters of four against free atoms moved by at most 0.09 eV (2%). Heaped less flat moved by at most 0.11 eV (10% of its mean size), but for one case whose new search missed the lowest heap, by 2.0 eV."], "members": [{"member": "2 atoms", "r²SCAN+rVV10": 1.03, "PBEsol": 1.18, "rev-vdW-DF2": 1.02, "HSE06+D3(BJ)": 1.06}, {"member": "3 atoms", "r²SCAN+rVV10": 0.7, "PBEsol": 0.74, "rev-vdW-DF2": 0.58}, {"member": "4 atoms", "r²SCAN+rVV10": 0.86, "PBEsol": 0.96, "rev-vdW-DF2": 0.84}, {"member": "5 atoms", "r²SCAN+rVV10": 1.01, "PBEsol": 1.08, "rev-vdW-DF2": 0.89}, {"member": "6 atoms", "note": "Its own record lists doubts.", "r²SCAN+rVV10": 0.65, "PBEsol": 0.79, "rev-vdW-DF2": 0.69}], "agreement": {"margin": 0.05, "all methods": {"on_each_member's_sign": {"agree": 5, "disagree": 0}, "on_each_pair's_order": {"agree": 7, "disagree": 0, "too_close_to_tell": 3}}, "PBEsol against r²SCAN+rVV10": {"on_each_member's_sign": {"agree": 5, "disagree": 0}, "on_each_pair's_order": {"agree": 8, "disagree": 0, "too_close_to_tell": 2}, "mean_difference": 0.1, "mean_absolute_difference_as_percent_of_the_mean_size": 11.8, "mean_absolute_difference_in_changes_between_members_as_percent_of_their_mean_size": 27.1}, "rev-vdW-DF2 against r²SCAN+rVV10": {"on_each_member's_sign": {"agree": 5, "disagree": 0}, "on_each_pair's_order": {"agree": 7, "disagree": 0, "too_close_to_tell": 3}, "mean_difference": -0.046, "mean_absolute_difference_as_percent_of_the_mean_size": 7.3, "mean_absolute_difference_in_changes_between_members_as_percent_of_their_mean_size": 40.2}}}, {"quantity": "energy per atom over the bulk metal, in eV", "methods_and_checks": ["Slab DFT in our DFT code, on the lowest flat and heaped clusters that a search with learned potentials and DFT found. Each semilocal method relaxed those, and any hybrid's or VASP's values are single points. A positive binding is a gain. One that breaks or much stretches a bond of the slab counts as reacted, and is used only where no other was found, or where most clusters react. A cluster is heaped if an atom sits on top of others, or stands over 1.2 Å above one and clearly further from the slab, so an upright one counts. Any other is called flat, and can be tilted, puckered or even three-dimensional. Either may be a saddle. This method missed our own marks against measurements. In r²SCAN+rVV10, dimers' binding on metals had a median error of 47% (0.09 eV; always guessing the measured median gives 34%), too strong in 6 of 14, with the right sign in 10 of 11 changes over 0.1 eV. Lone atoms' binding, nearly all on metals, had a median error of 26% (0.53 eV; always guessing the measured median gives 15%), too strong in 21 of 26, with the right sign in 48 of 62 changes over 0.1 eV. Whether the flat cluster of six is the lower gave the observed wetting in 50 of 59 pairs, and wrongly said 'wets' in 9 and 'does not wet' in 0, while guessing that metals alone are wetted gets 50. No nitride, silica or passivated face was among these. The search can miss a form's lowest cluster, and the slab, its mesh or a sheet's cell can be too small. A search of twice the effort from another seed, on 25 random pairs whose surface mostly stays intact, ended over 0.1 eV lower for 8 of 129 structures and as much higher for 1 (by at most 1.2 eV, or 11% of that one's binding against free atoms). It found 6 forms that the first hadn't, and missed 3. With a denser mesh (and a metal one layer thicker) or a wider sheet, the binding per atom of 12 clusters of four against free atoms moved by at most 0.09 eV (2%). Heaped less flat moved by at most 0.11 eV (10% of its mean size), but for one case whose new search missed the lowest heap, by 2.0 eV."], "members": [{"member": "2 atoms", "r²SCAN+rVV10": 0.96, "PBEsol": 0.95, "rev-vdW-DF2": 0.8}, {"member": "3 atoms", "r²SCAN+rVV10": 0.9, "PBEsol": 0.9, "rev-vdW-DF2": 0.78}, {"member": "4 atoms", "r²SCAN+rVV10": 0.83, "PBEsol": 0.82, "rev-vdW-DF2": 0.7}, {"member": "5 atoms", "r²SCAN+rVV10": 0.75, "PBEsol": 0.75, "rev-vdW-DF2": 0.64}, {"member": "6 atoms", "note": "Its own record lists doubts.", "r²SCAN+rVV10": 0.76, "PBEsol": 0.75, "rev-vdW-DF2": 0.64}], "agreement": {"margin": 0.04, "all methods": {"on_each_member's_sign": {"agree": 5, "disagree": 0}, "on_each_pair's_order": {"agree": 8, "disagree": 0, "too_close_to_tell": 2}}, "PBEsol against r²SCAN+rVV10": {"on_each_member's_sign": {"agree": 5, "disagree": 0}, "on_each_pair's_order": {"agree": 9, "disagree": 0, "too_close_to_tell": 1}, "mean_difference": -0.006, "mean_absolute_difference_as_percent_of_the_mean_size": 0.7, "mean_absolute_difference_in_changes_between_members_as_percent_of_their_mean_size": 5.4}, "rev-vdW-DF2 against r²SCAN+rVV10": {"on_each_member's_sign": {"agree": 5, "disagree": 0}, "on_each_pair's_order": {"agree": 8, "disagree": 0, "too_close_to_tell": 2}, "mean_difference": -0.128, "mean_absolute_difference_as_percent_of_the_mean_size": 15.2, "mean_absolute_difference_in_changes_between_members_as_percent_of_their_mean_size": 19.6}}}, {"quantity": "heaped less flat, for the whole cluster (positive if flat is lower), in eV", "methods_and_checks": ["Slab DFT in our DFT code, on the lowest flat and heaped clusters that a search with learned potentials and DFT found. Each semilocal method relaxed those, and any hybrid's or VASP's values are single points. A positive binding is a gain. One that breaks or much stretches a bond of the slab counts as reacted, and is used only where no other was found, or where most clusters react. A cluster is heaped if an atom sits on top of others, or stands over 1.2 Å above one and clearly further from the slab, so an upright one counts. Any other is called flat, and can be tilted, puckered or even three-dimensional. Either may be a saddle. This method missed our own marks against measurements. In r²SCAN+rVV10, dimers' binding on metals had a median error of 47% (0.09 eV; always guessing the measured median gives 34%), too strong in 6 of 14, with the right sign in 10 of 11 changes over 0.1 eV. Lone atoms' binding, nearly all on metals, had a median error of 26% (0.53 eV; always guessing the measured median gives 15%), too strong in 21 of 26, with the right sign in 48 of 62 changes over 0.1 eV. Whether the flat cluster of six is the lower gave the observed wetting in 50 of 59 pairs, and wrongly said 'wets' in 9 and 'does not wet' in 0, while guessing that metals alone are wetted gets 50. No nitride, silica or passivated face was among these. The search can miss a form's lowest cluster, and the slab, its mesh or a sheet's cell can be too small. A search of twice the effort from another seed, on 25 random pairs whose surface mostly stays intact, ended over 0.1 eV lower for 8 of 129 structures and as much higher for 1 (by at most 1.2 eV, or 11% of that one's binding against free atoms). It found 6 forms that the first hadn't, and missed 3. With a denser mesh (and a metal one layer thicker) or a wider sheet, the binding per atom of 12 clusters of four against free atoms moved by at most 0.09 eV (2%). Heaped less flat moved by at most 0.11 eV (10% of its mean size), but for one case whose new search missed the lowest heap, by 2.0 eV."], "members": [{"member": "3 atoms", "r²SCAN+rVV10": 0.83, "PBEsol": 0.61, "rev-vdW-DF2": 0.53}, {"member": "4 atoms", "r²SCAN+rVV10": 0.52, "PBEsol": 0.39, "rev-vdW-DF2": 0.31, "HSE06+D3(BJ)": 0.43}, {"member": "5 atoms", "r²SCAN+rVV10": 0.27, "PBEsol": 0.22, "rev-vdW-DF2": 0.11}, {"member": "6 atoms", "note": "Its own record lists doubts.", "r²SCAN+rVV10": 0.04, "PBEsol": -0.16, "rev-vdW-DF2": -0.1, "HSE06+D3(BJ)": -0.11}], "agreement": {"margin": 0.05, "all methods": {"on_each_member's_sign": {"agree": 3, "disagree": 0, "too_close_to_tell": 1}, "on_each_pair's_order": {"agree": 6, "disagree": 0}}, "PBEsol against r²SCAN+rVV10": {"on_each_member's_sign": {"agree": 3, "disagree": 0, "too_close_to_tell": 1}, "on_each_pair's_order": {"agree": 6, "disagree": 0}, "mean_difference": -0.15, "mean_absolute_difference_as_percent_of_the_mean_size": 36.1, "mean_absolute_difference_in_changes_between_members_as_percent_of_their_mean_size": 22.1}, "rev-vdW-DF2 against r²SCAN+rVV10": {"on_each_member's_sign": {"agree": 3, "disagree": 0, "too_close_to_tell": 1}, "on_each_pair's_order": {"agree": 6, "disagree": 0}, "mean_difference": -0.203, "mean_absolute_difference_as_percent_of_the_mean_size": 48.8, "mean_absolute_difference_in_changes_between_members_as_percent_of_their_mean_size": 20.2}, "HSE06+D3(BJ) against r²SCAN+rVV10": {"on_each_member's_sign": {"agree": 1, "disagree": 0, "too_close_to_tell": 1}, "on_each_pair's_order": {"agree": 1, "disagree": 0}, "mean_difference": -0.12, "mean_absolute_difference_as_percent_of_the_mean_size": 42.9, "mean_absolute_difference_in_changes_between_members_as_percent_of_their_mean_size": 12.5}}}]}